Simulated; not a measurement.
{"formula": "Zn4MnTe5", "space_group": "Cm", "property": "magnetic ground state among collinear orders", "method": {"name": "r²SCAN+rVV10", "program": "dft", "known_error": "On insulators without a U in our tests, it told rightly whether a magnet has a net moment or is an antiferromagnet in 124 of 135, missed measured ordered moments by 0.4 μB on average, and gave an order to 9 of 22 that really have none. Its competing phases and elements may have used any of our builds. Put on one zero, their energies agreed within 0.13 meV per atom in nine of ten, but about one magnetic run in fifty ended in another state."}, "notes": ["The moments are spins alone, and a site's is that within a sphere whose radius is about 0.4 of its atom's shortest bond.", "The values with spin–orbit coupling rest on a further run, with no atom moved and the spins started along c. All the others leave it out.", "Without a U, the gap in r²SCAN+rVV10 of a compound with moments on an open d shell can be several times too narrow.", "With spin–orbit coupling a gap in r²SCAN+rVV10 is usually too narrow, so it needn't be nearer the real one than the gap without."], "caution": "Some of these results are doubtful; see the notes after them.", "values": {"magnetic_order": "antiferromagnetic", "kind_of_order_is_decided_in_this_method": true, "net_moment_μB_per_formula_unit": 0.0, "site_moments_μB": {"Mn": [4.33, -4.33]}, "with_spin_orbit": {"sizes_of_spin_moments_μB": {"Mn": 4.32}}, "without_it_on_the_same_k_points": {"sizes_of_spin_moments_μB": {"Mn": 4.33}}, "list_of_orders": [{"order": "the ground state's order (spins opposed in all of the Mn–Mn pairs at 4.33 Å, half at 7.50 Å and half at 9.70 Å)", "energy_meV_per_magnetic_atom": -40}, {"order": "spins opposed in none of the Mn–Mn pairs at 4.33 Å, all at 7.50 Å and all at 9.70 Å", "energy_meV_per_magnetic_atom": -3.0}, {"order": "spins opposed in none of the Mn–Mn pairs at 4.33 Å, all at 7.50 Å and none at 9.70 Å", "energy_meV_per_magnetic_atom": -2.1}, {"order": "spins opposed in none of the Mn–Mn pairs at 4.33 Å, none at 7.50 Å and all at 9.70 Å", "energy_meV_per_magnetic_atom": -0.6}, {"order": "parallel spins", "energy_meV_per_magnetic_atom": 0}]}, "structure": {"cell": {"a": 14.362, "b": 4.313, "c": 10.618, "beta": 119.38}, "sites": [["Zn", "2a", 0, 0, 0], ["Zn", "2a", 0.1998, 0, 0.7959], ["Zn", "2a", 0.403, 0, 0.6063], ["Zn", "2a", 0.6041, 0, 0.4026], ["Mn", "2a", 0.802, 0, 0.2013], ["Te", "2a", 0.0065, 0, 0.2525], ["Te", "2a", 0.1969, 0, 0.0425], ["Te", "2a", 0.4003, 0, 0.8526], ["Te", "2a", 0.6002, 0, 0.6486], ["Te", "2a", 0.8039, 0, 0.458]], "relaxed_in": "r²SCAN+rVV10", "starting_structure": "a guess, made by putting other elements into another crystal's structure, and relaxing or resizing it with learned potentials"}, "ground_state": {"method": "r²SCAN+rVV10", "program": "dft", "energy_above_hull_meV_per_atom": 11}, "notes_on_the_results": {"notes": ["By their coarse meshes of k-points, the list's energies can be several meV off.", "Spins are opposed in all of the Mn–Mn pairs at 4.31 Å. The spins form alternating (1 1 −1) layers, 4.0 Å apart.", "This is the lowest state found from five collinear starts. The list's distances and energies, per Mn, are from rougher runs with fewer k-points, on the structure relaxed from parallel spins. With the two compared states relaxed and with the full k-points, this state lies 40 meV per Mn below parallel spins.", "The ground state's band edges weren't searched for again with spin–orbit coupling, so its gap with that may be too wide."]}}